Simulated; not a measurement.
{"material": "P6₃mc GaN(10-10) on R3m Sb₂TeSe₂(0001)", "family": "junctions of semiconductors and insulators", "design": {"substrate": "Sb2TeSe2", "film": "GaN", "fit": 1}, "method": "One abrupt interface between two stoichiometric slabs in vacuum, at 0 K, with the film strained to the substrate. Indices are on the axes of each space group's standard setting. Each crystal was relaxed beforehand in r²SCAN+rVV10 in VASP. The learned potential PET-MAD ranked its faces and endings, and with D3 chose the arrangement, and but for magnetic metals and some other magnets set the film's thinning and inner displacements and each slab's far face, which DFT holds as they are. r²SCAN+rVV10 in our DFT code (PAW, 480 eV, dipole correction) relaxed up to 6 Å on each side of the interface, and the same atoms of each slab alone, for up to three pairs of endings. The values are those of the pair with the highest work of separation less the cost of its two cuts, which is the potential's less what the bare slabs gain in DFT. Band edges are those of the unstrained bulk crystals in HSE06, plus any spin–orbit shift, lined up by the atoms' potentials in each slab's middle, and followed to the interface along any field there. The spin–orbit shifts of Sb₂TeSe₂ are HSE06's own, on that build. They're how far the whole zone's edges move, against the mean potential, when the coupling is turned on. The spin–orbit shifts of GaN are from r²SCAN in VASP. A bare slab's levels follow its field only until a band edge reaches the Fermi level, but the dipole follows it all the way, as the joined cell's levels do.", "check_against_measurements": {"summary": "The valence offsets were compared with published measurements on 103 pairs, whatever face was measured, and the conduction offsets on 40, many of them derived from measured gaps. They were 0.91 and 0.93 eV off (root mean square). Half of the valence offsets were within 0.38 eV, but 19 missed by over 1 eV, and the worst by 3.9 eV. Sorted afterwards, those with a face that is said to be made neutral by a partly filled plane, or with a warning of a field, did no better than predicting no change, and those with a gap of over 6 eV were about 1.2 eV off. The work and the dipole are unchecked. About a fifth of the library was added after this comparison: most of its magnets, ordered alloys and semimetals, every crystal of over 24 atoms, and those with Pr, Nd or a noble gas.", "properties": {"valence offset": {"bar": "missed, with a mean error in a change of 0.92 eV, against a bar of 0.35 and 1.76 for predicting no change", "least_change_taken_as_resolved": "0.95 eV"}, "conduction offset": {"bar": "missed, with a mean error in a change of 0.70 eV, against a bar of 0.35 and 1.42 for predicting no change", "least_change_taken_as_resolved": "0.95 eV"}}}, "known_limit": "Our DFT code often warns that a k-mesh, which is shifted off Γ, lacks the crystal's symmetry. For 107 bulk crystals with that warning, the HSE06 gaps were within 0.1 eV of VASP's. Its effect on the slabs is untested.", "warnings": ["Nothing tests how far the two crystals would react in time, or whether this interface could be grown. Other faces, endings or oxygen contents can give very different values."], "caution": "Some of these results are doubtful; see the notes after them.", "substrate": {"formula": "Sb2TeSe2", "space_group": "R3m", "lattice_lengths_A": [4.113, 4.113, 29.757], "face": "(0001)", "cells_in_the_ending": 1, "outer_planes_before_relaxing": "Te, Sb at 1.8 Å", "on_the_relaxed_bare_face": "each element's outermost atom lies at a depth of 0.0 Å for Te, 1.8 Å for Sb and 3.6 Å for Se", "hse06_gap_eV": 0.33, "r2scan_rvv10_gap_without_spin_orbit_coupling_eV": 0.57, "spin_orbit_coupling_included": true, "bare_ionisation_energy_eV": null, "bare_electron_affinity_eV": null}, "film": {"formula": "GaN", "space_group": "P6_3mc", "lattice_lengths_A": [3.182, 3.182, 5.183], "face": "(10-10)", "cells_in_the_ending": 1, "outer_planes_before_relaxing": "GaN, GaN at 0.9 Å, GaN at 2.8 Å", "on_the_relaxed_bare_face": "each element's outermost atom lies at a depth of 0.0 Å for N and 0.2 Å for Ga", "note": "The lattice lengths are the unstrained crystal's, and the bare levels the strained film's.", "hse06_gap_eV": 3.2, "r2scan_rvv10_gap_without_spin_orbit_coupling_eV": 2.32, "spin_orbit_coupling_included": true, "bare_ionisation_energy_eV": 6.59, "bare_electron_affinity_eV": 3.39}, "fit": "6 cells of GaN(10-10) on 7 of Sb₂TeSe₂(0001), with [1-21-1] along [41-50], in 102.6 Å² and 273 atoms; the film is strained by +5.0% and −1.3% in the plane and −0.6% along its normal", "values": {"valence_offset_eV": -1.21, "conduction_offset_eV": 1.65, "work_of_separation_J_per_m2": 0.45, "shortest_distance_across_A": 2.94, "interface_dipole_eV": 0.43, "alignment": "straddling (type I), with the lower conduction edge in Sb₂TeSe₂ and the higher valence edge in Sb₂TeSe₂"}, "standard_errors": {"valence_offset_eV": 0.11, "conduction_offset_eV": 0.11, "interface_dipole_eV": 0.11}, "definitions": {"valence_offset_eV": "The film's valence edge less the substrate's.", "conduction_offset_eV": "The film's conduction edge less the substrate's.", "work_of_separation_J_per_m2": "The energy to part the interface into two relaxed slabs, with the film still strained.", "shortest_distance_across_A": "The shortest distance between an atom of the substrate and one of the film.", "interface_dipole_eV": "How far joining raises the film's levels against the substrate's, from where a common vacuum level puts them.", "standard_errors": "Rough allowances for tied endings, a field in a slab, charge in r²SCAN's bands or a semimetal's gap on the k-mesh. They aren't statistical, and leave out the method's own error."}, "search": ["the learned potential PET-MAD, with D3's dispersion, relaxed 32 placings, and has a work of separation of 0.45 J/m² for this one", "Sb₂TeSe₂ ends, before relaxing and in one cell of its face, in Te, Sb at 1.8 Å", "GaN ends, before relaxing and in one cell of its face, in GaN, GaN at 0.9 Å, GaN at 2.8 Å"], "other_endings": [], "bonding": "shortest distance across 2.94 Å (Ga–Te, the film's atom first); contacts within 1.17 times their covalent radii and 0.7 Å of both atoms' shortest: Ga–Te 1.0 per nm² at 2.94 Å", "structure": {"cell_A": [[-2.057, 10.687, 0.0], [-8.227, -7.125, 0.0], [0.0, 0.0, 60.48]], "symbols": "Se Sb Se Sb Te Se Sb Se Sb Te Se Sb Se Sb Te Se Sb Se Sb Te Se Sb Se Sb Te Se Sb Se Sb Te Se Sb Se Sb Te Se Sb Se Sb Te Se Sb Se Sb Te Se Sb Se Sb Te Se Sb Se Sb Te Se Sb Se Sb Te Se Sb Se Sb Te Se Sb Se Sb Te Se Sb Se Sb Te Se Sb Se Sb Te Se Sb Se Sb Te Se Sb Se Sb Te Se Sb Se Sb Te Se Sb Se Sb Te Se Sb Se Sb Te Ga N Ga N Ga N Ga N Ga N Ga N Ga N Ga N Ga N Ga N Ga N Ga N Ga N Ga N Ga N Ga N Ga N Ga N Ga N Ga N Ga N Ga N Ga N Ga N Ga N Ga N Ga N Ga N Ga N Ga N Ga N Ga N Ga N Ga N Ga N Ga N Ga N Ga N Ga N Ga N Ga N Ga N Ga N Ga N Ga N Ga N Ga N Ga N Ga N Ga N Ga N Ga N Ga N Ga N Ga N Ga N Ga N Ga N Ga N Ga N Ga N Ga N Ga N Ga N Ga N Ga N Ga N Ga N Ga N Ga N Ga N Ga N Ga N Ga N Ga N Ga N Ga N Ga N Ga N Ga N Ga N Ga N Ga N Ga N", "substrate_atoms": 105, "positions_from_the_learned_potential_A": [[-6.17, -1.19, 6.86], [-4.11, -0.0, 8.36], [-4.11, -2.37, 10.19], [-6.17, -1.19, 12.04], [-6.17, -3.56, 13.81], [-4.11, -2.37, 16.8], [-6.17, -1.19, 18.3], [-6.17, -3.56, 20.11], [-4.11, -2.37, 21.96], [-6.17, -1.19, 23.73], [-6.17, -3.56, 26.71], [-4.11, -2.37, 28.22], [-6.16, -1.15, 30.0], [-4.13, 7.11, 31.92], [-4.06, -2.42, 33.65], [-8.22, 2.37, 6.86], [-6.17, 3.56, 8.36], [-6.16, 1.19, 10.19], [-8.23, 2.37, 12.04], [-8.23, 0.0, 13.81], [-6.17, 1.19, 16.8], [-8.23, 2.37, 18.3], [-8.23, 0.0, 20.11], [-6.17, 1.19, 21.96], [-8.23, 2.37, 23.73], [-8.23, 0.0, 26.71], [-6.17, 1.19, 28.22], [-8.22, 2.32, 30.01], [-4.09, -0.03, 31.91], [-6.19, 1.25, 33.74], [-4.11, 2.37, 6.86], [-2.05, 3.56, 8.36], [-2.05, 1.19, 10.19], [-4.11, 2.37, 12.04], [-4.11, 0.0, 13.81], [-2.06, 1.19, 16.8], [-4.11, 2.37, 18.3], [-4.11, 0.0, 20.11], [-2.06, 1.19, 21.96], [-4.11, 2.37, 23.73], [-4.11, 0.0, 26.71], [-2.06, 1.19, 28.22], [-4.08, 2.36, 30.04], [-10.25, 3.48, 31.85], [-1.97, 1.15, 33.59], [-6.17, 5.94, 6.86], [-4.11, 7.12, 8.36], [-4.11, 4.75, 10.19], [-6.17, 5.94, 12.04], [-6.17, 3.56, 13.81], [-4.11, 4.75, 16.8], [-6.17, 5.94, 18.3], [-6.17, 3.56, 20.11], [-4.11, 4.75, 21.96], [-6.17, 5.94, 23.73], [-6.17, 3.56, 26.71], [-4.11, 4.75, 28.22], [-6.21, 5.93, 30.03], [-2.07, 3.64, 31.91], [-4.17, 4.78, 33.72], [-8.22, -4.75, 6.86], [-6.17, -3.56, 8.36], [-8.22, 4.75, 10.19], [-8.23, -4.75, 12.04], [-10.28, 3.56, 13.81], [-8.23, 4.75, 16.8], [-8.23, -4.75, 18.3], [-10.28, 3.56, 20.11], [-8.23, 4.75, 21.96], [-8.23, -4.75, 23.73], [-10.28, 3.56, 26.71], [-8.23, 4.75, 28.22], [-8.22, -4.67, 30.06], [-6.17, 3.61, 31.92], [-8.27, 4.73, 33.59], [-2.05, 5.94, 6.86], [-8.22, -0.0, 8.36], [-8.22, -2.37, 10.19], [-2.06, 5.94, 12.04], [-2.06, 3.56, 13.81], [-8.23, -2.37, 16.8], [-2.06, 5.94, 18.3], [-2.06, 3.56, 20.11], [-8.23, -2.37, 21.96], [-2.06, 5.94, 23.73], [-2.06, 3.56, 26.71], [-8.23, -2.37, 28.22], [-2.02, 5.89, 30.01], [-6.2, -3.62, 31.88], [-8.22, -2.38, 33.71], [-2.05, -1.19, 6.86], [-10.28, 3.56, 8.36], [-2.05, 8.31, 10.19], [-2.06, -1.19, 12.04], [-4.11, 7.12, 13.81], [-2.06, 8.31, 16.8], [-2.06, -1.19, 18.3], [-4.11, 7.12, 20.11], [-2.06, 8.31, 21.96], [-2.06, -1.19, 23.73], [-4.11, 7.12, 26.71], [-2.06, 8.31, 28.22], [-2.13, -1.17, 30.04], [-8.22, 0.08, 31.97], [-2.1, 8.34, 33.65], [-7.31, -5.88, 53.37], [-0.79, 1.84, 53.62], [-0.95, 3.56, 52.85], [-2.85, 4.21, 52.79], [-6.66, -4.44, 50.89], [-8.54, -3.79, 50.93], [-8.68, -2.08, 50.03], [-2.36, 5.7, 50.03], [-7.15, -5.94, 48.2], [-0.83, 1.85, 48.2], [-0.98, 3.56, 47.29], [-2.88, 4.22, 47.28], [-6.64, -4.45, 45.46], [-8.54, -3.79, 45.46], [-8.7, -2.08, 44.55], [-2.37, 5.71, 44.54], [-7.15, -5.94, 42.72], [-0.83, 1.85, 42.72], [-0.98, 3.56, 41.81], [-2.88, 4.22, 41.81], [-6.63, -4.46, 39.98], [-8.53, -3.8, 39.98], [-8.72, -2.08, 39.13], [-2.37, 5.71, 39.08], [-7.12, -5.95, 37.18], [-0.8, 1.84, 37.2], [-1.1, 3.61, 36.57], [-2.84, 4.2, 36.41], [-2.17, 8.97, 53.37], [-1.82, -1.13, 53.62], [-1.98, 0.59, 52.85], [-3.88, 1.24, 52.79], [-9.74, 3.27, 50.89], [-1.34, 0.36, 50.93], [-1.48, 2.07, 50.03], [-3.39, 2.73, 50.03], [-2.01, 8.91, 48.2], [-1.85, -1.12, 48.2], [-2.01, 0.59, 47.29], [-3.91, 1.25, 47.28], [-9.72, 3.27, 45.46], [-1.34, 0.36, 45.46], [-1.5, 2.08, 44.55], [-3.4, 2.74, 44.54], [-2.01, 8.91, 42.72], [-1.85, -1.12, 42.72], [-2.01, 0.59, 41.81], [-3.91, 1.25, 41.81], [-9.71, 3.26, 39.98], [-1.33, 0.36, 39.97], [-1.51, 2.08, 39.1], [-3.4, 2.74, 39.08], [-1.98, 8.91, 37.18], [-1.83, -1.12, 37.19], [-2.15, 0.65, 36.51], [-3.9, 1.25, 36.41], [-3.2, 6.0, 53.37], [-4.91, 6.59, 53.62], [-3.01, -2.38, 52.85], [-4.91, -1.72, 52.79], [-2.55, 7.43, 50.89], [-4.43, 8.08, 50.93], [-2.51, -0.9, 50.03], [-4.42, -0.23, 50.03], [-3.04, 5.94, 48.2], [-4.94, 6.6, 48.2], [-3.04, -2.38, 47.29], [-4.94, -1.71, 47.28], [-2.52, 7.42, 45.46], [-4.43, 8.08, 45.46], [-2.53, -0.89, 44.55], [-4.42, -0.23, 44.54], [-3.04, 5.94, 42.72], [-4.94, 6.6, 42.72], [-3.04, -2.38, 41.81], [-4.94, -1.71, 41.81], [-2.51, 7.42, 39.98], [-4.42, 8.08, 39.97], [-2.54, -0.88, 39.1], [-4.42, -0.23, 39.09], [-3.01, 5.92, 37.19], [-4.91, 6.59, 37.21], [-3.19, -2.31, 36.58], [-4.94, -1.71, 36.44], [-6.29, -2.91, 53.37], [-7.99, -2.32, 53.62], [-8.15, -0.6, 52.85], [-1.82, 7.18, 52.79], [-5.63, -1.48, 50.89], [-7.51, -0.83, 50.93], [-7.65, 0.89, 50.03], [-9.56, 1.55, 50.03], [-6.12, -2.97, 48.2], [-8.02, -2.31, 48.2], [-8.18, -0.59, 47.29], [-1.85, 7.19, 47.28], [-5.61, -1.48, 45.46], [-7.51, -0.83, 45.46], [-7.67, 0.89, 44.55], [-9.57, 1.55, 44.54], [-6.12, -2.97, 42.72], [-8.02, -2.31, 42.72], [-8.18, -0.59, 41.81], [-1.85, 7.19, 41.81], [-5.6, -1.49, 39.98], [-7.5, -0.82, 39.98], [-7.69, 0.9, 39.12], [-9.57, 1.55, 39.08], [-6.11, -2.97, 37.21], [-8.0, -2.32, 37.26], [-8.32, -0.56, 36.63], [-1.81, 7.17, 36.41], [-4.23, 3.03, 53.37], [-5.93, 3.62, 53.62], [-6.09, 5.34, 52.85], [-5.94, -4.69, 52.79], [-3.57, 4.46, 50.89], [-5.45, 5.11, 50.93], [-5.59, 6.82, 50.03], [-5.45, -3.2, 50.03], [-4.07, 2.97, 48.2], [-5.97, 3.63, 48.2], [-6.12, 5.34, 47.29], [-5.97, -4.68, 47.28], [-3.55, 4.45, 45.46], [-5.45, 5.11, 45.46], [-5.61, 6.83, 44.55], [-5.45, -3.2, 44.54], [-4.07, 2.97, 42.72], [-5.97, 3.63, 42.72], [-6.12, 5.34, 41.81], [-5.97, -4.68, 41.81], [-3.54, 4.45, 39.98], [-5.45, 5.11, 39.97], [-5.63, 6.84, 39.12], [-5.45, -3.2, 39.09], [-4.04, 2.96, 37.18], [-5.95, 3.62, 37.2], [-6.26, 5.4, 36.61], [-5.93, -4.68, 36.4], [-5.26, 0.06, 53.37], [-6.96, 0.65, 53.62], [-7.12, 2.37, 52.85], [-9.02, 3.03, 52.79], [-4.6, 1.49, 50.89], [-6.48, 2.14, 50.93], [-6.62, 3.85, 50.03], [-8.53, 4.52, 50.03], [-5.1, 0.0, 48.2], [-7.0, 0.66, 48.2], [-7.15, 2.37, 47.29], [-9.05, 3.04, 47.28], [-4.58, 1.49, 45.46], [-6.48, 2.14, 45.46], [-6.64, 3.86, 44.55], [-8.54, 4.52, 44.54], [-5.1, 0.0, 42.72], [-7.0, 0.66, 42.72], [-7.15, 2.37, 41.81], [-9.05, 3.04, 41.81], [-4.57, 1.48, 39.98], [-6.47, 2.14, 39.98], [-6.66, 3.86, 39.11], [-8.54, 4.51, 39.07], [-5.08, 0.01, 37.2], [-6.98, 0.65, 37.24], [-7.28, 2.41, 36.54], [-9.02, 3.02, 36.37]], "relaxed_positions_A": [[-6.17, -1.19, 6.86], [-4.11, -0.0, 8.36], [-4.11, -2.37, 10.19], [-6.17, -1.19, 12.04], [-6.17, -3.56, 13.81], [-4.11, -2.37, 16.8], [-6.17, -1.19, 18.3], [-6.17, -3.56, 20.11], [-4.11, -2.37, 21.96], [-6.17, -1.19, 23.73], [-6.17, -3.56, 26.71], [-4.11, -2.37, 28.22], [-6.15, -1.16, 30.05], [-4.12, 7.11, 31.91], [-4.07, -2.41, 33.65], [-8.22, 2.37, 6.86], [-6.17, 3.56, 8.36], [-6.16, 1.19, 10.19], [-8.23, 2.37, 12.04], [-8.23, 0.0, 13.81], [-6.17, 1.19, 16.8], [-8.23, 2.37, 18.3], [-8.23, 0.0, 20.11], [-6.17, 1.19, 21.96], [-8.23, 2.37, 23.73], [-8.23, 0.0, 26.71], [-6.17, 1.19, 28.22], [-8.21, 2.32, 30.03], [-4.08, -0.03, 31.84], [-6.16, 1.25, 33.74], [-4.11, 2.37, 6.86], [-2.05, 3.56, 8.36], [-2.05, 1.19, 10.19], [-4.11, 2.37, 12.04], [-4.11, 0.0, 13.81], [-2.06, 1.19, 16.8], [-4.11, 2.37, 18.3], [-4.11, 0.0, 20.11], [-2.06, 1.19, 21.96], [-4.11, 2.37, 23.73], [-4.11, 0.0, 26.71], [-2.06, 1.19, 28.22], [-4.08, 2.37, 30.07], [-10.24, 3.49, 31.87], [-1.97, 1.13, 33.62], [-6.17, 5.94, 6.86], [-4.11, 7.12, 8.36], [-4.11, 4.75, 10.19], [-6.17, 5.94, 12.04], [-6.17, 3.56, 13.81], [-4.11, 4.75, 16.8], [-6.17, 5.94, 18.3], [-6.17, 3.56, 20.11], [-4.11, 4.75, 21.96], [-6.17, 5.94, 23.73], [-6.17, 3.56, 26.71], [-4.11, 4.75, 28.22], [-6.2, 5.93, 30.04], [-2.04, 3.63, 31.84], [-4.14, 4.77, 33.72], [-8.22, -4.75, 6.86], [-6.17, -3.56, 8.36], [-8.22, 4.75, 10.19], [-8.23, -4.75, 12.04], [-10.28, 3.56, 13.81], [-8.23, 4.75, 16.8], [-8.23, -4.75, 18.3], [-10.28, 3.56, 20.11], [-8.23, 4.75, 21.96], [-8.23, -4.75, 23.73], [-10.28, 3.56, 26.71], [-8.23, 4.75, 28.22], [-8.23, -4.69, 30.06], [-6.17, 3.61, 31.92], [-8.27, 4.74, 33.63], [-2.05, 5.94, 6.86], [-8.22, -0.0, 8.36], [-8.22, -2.37, 10.19], [-2.06, 5.94, 12.04], [-2.06, 3.56, 13.81], [-8.23, -2.37, 16.8], [-2.06, 5.94, 18.3], [-2.06, 3.56, 20.11], [-8.23, -2.37, 21.96], [-2.06, 5.94, 23.73], [-2.06, 3.56, 26.71], [-8.23, -2.37, 28.22], [-2.0, 5.89, 30.06], [-6.17, -3.62, 31.84], [-8.21, -2.39, 33.69], [-2.05, -1.19, 6.86], [-10.28, 3.56, 8.36], [-2.05, 8.31, 10.19], [-2.06, -1.19, 12.04], [-4.11, 7.12, 13.81], [-2.06, 8.31, 16.8], [-2.06, -1.19, 18.3], [-4.11, 7.12, 20.11], [-2.06, 8.31, 21.96], [-2.06, -1.19, 23.73], [-4.11, 7.12, 26.71], [-2.06, 8.31, 28.22], [-2.12, -1.17, 30.04], [-8.21, 0.07, 31.94], [-2.08, 8.33, 33.67], [-7.32, -5.87, 53.39], [-0.8, 1.84, 53.63], [-0.96, 3.56, 52.87], [-2.86, 4.22, 52.81], [-6.67, -4.44, 50.9], [-8.55, -3.79, 50.95], [-8.69, -2.08, 50.05], [-2.37, 5.71, 50.04], [-7.16, -5.93, 48.22], [-0.83, 1.85, 48.22], [-0.99, 3.57, 47.3], [-2.89, 4.23, 47.3], [-6.65, -4.45, 45.48], [-8.55, -3.79, 45.48], [-8.7, -2.07, 44.56], [-2.37, 5.71, 44.56], [-7.16, -5.93, 42.74], [-0.83, 1.85, 42.74], [-0.99, 3.57, 41.82], [-2.89, 4.23, 41.82], [-6.63, -4.46, 39.99], [-8.54, -3.8, 40.0], [-8.72, -2.07, 39.14], [-2.38, 5.71, 39.1], [-7.13, -5.95, 37.19], [-0.8, 1.84, 37.21], [-1.11, 3.62, 36.58], [-2.84, 4.21, 36.43], [-2.18, 8.97, 53.39], [-1.83, -1.13, 53.63], [-1.99, 0.59, 52.87], [-3.89, 1.25, 52.81], [-9.75, 3.28, 50.9], [-1.35, 0.37, 50.95], [-1.49, 2.08, 50.05], [-3.4, 2.74, 50.04], [-2.02, 8.91, 48.22], [-1.86, -1.12, 48.22], [-2.02, 0.6, 47.3], [-3.92, 1.26, 47.3], [-9.73, 3.27, 45.48], [-1.35, 0.37, 45.48], [-1.5, 2.08, 44.56], [-3.4, 2.74, 44.56], [-2.02, 8.91, 42.74], [-1.86, -1.12, 42.74], [-2.02, 0.6, 41.82], [-3.92, 1.26, 41.82], [-9.72, 3.27, 39.99], [-1.34, 0.37, 39.99], [-1.52, 2.09, 39.1], [-3.4, 2.74, 39.09], [-1.98, 8.91, 37.19], [-1.83, -1.12, 37.2], [-2.16, 0.66, 36.51], [-3.91, 1.25, 36.43], [-3.21, 6.0, 53.39], [-4.91, 6.59, 53.63], [-3.02, -2.38, 52.87], [-4.92, -1.72, 52.81], [-2.55, 7.44, 50.9], [-4.43, 8.08, 50.95], [-2.52, -0.89, 50.05], [-4.42, -0.23, 50.04], [-3.05, 5.94, 48.22], [-4.95, 6.6, 48.22], [-3.05, -2.37, 47.3], [-4.95, -1.71, 47.3], [-2.53, 7.43, 45.48], [-4.43, 8.09, 45.48], [-2.53, -0.89, 44.56], [-4.43, -0.23, 44.56], [-3.05, 5.94, 42.74], [-4.95, 6.6, 42.74], [-3.05, -2.37, 41.82], [-4.95, -1.71, 41.82], [-2.52, 7.43, 39.99], [-4.43, 8.09, 39.99], [-2.55, -0.87, 39.11], [-4.43, -0.22, 39.11], [-3.01, 5.93, 37.2], [-4.91, 6.6, 37.23], [-3.2, -2.31, 36.6], [-4.94, -1.71, 36.47], [-6.29, -2.9, 53.39], [-8.0, -2.32, 53.63], [-8.16, -0.6, 52.87], [-1.83, 7.19, 52.81], [-5.64, -1.47, 50.9], [-7.52, -0.82, 50.95], [-7.66, 0.89, 50.05], [-9.57, 1.55, 50.04], [-6.13, -2.96, 48.22], [-8.03, -2.31, 48.22], [-8.19, -0.59, 47.3], [-1.86, 7.2, 47.3], [-5.62, -1.48, 45.48], [-7.52, -0.82, 45.48], [-7.67, 0.89, 44.56], [-9.57, 1.56, 44.56], [-6.13, -2.96, 42.74], [-8.03, -2.31, 42.74], [-8.19, -0.59, 41.82], [-1.86, 7.2, 41.82], [-5.6, -1.48, 40.0], [-7.51, -0.82, 40.0], [-7.69, 0.9, 39.13], [-9.58, 1.56, 39.09], [-6.11, -2.97, 37.22], [-8.0, -2.32, 37.28], [-8.31, -0.56, 36.63], [-1.81, 7.17, 36.43], [-4.24, 3.03, 53.39], [-5.94, 3.62, 53.63], [-6.1, 5.34, 52.87], [-5.95, -4.69, 52.81], [-3.58, 4.47, 50.9], [-5.46, 5.12, 50.95], [-5.6, 6.83, 50.05], [-5.45, -3.2, 50.04], [-4.07, 2.97, 48.22], [-5.97, 3.63, 48.22], [-6.13, 5.35, 47.3], [-5.97, -4.68, 47.3], [-3.56, 4.46, 45.48], [-5.46, 5.12, 45.48], [-5.62, 6.83, 44.56], [-5.46, -3.19, 44.56], [-4.07, 2.97, 42.74], [-5.97, 3.63, 42.74], [-6.13, 5.35, 41.82], [-5.97, -4.68, 41.82], [-3.55, 4.45, 39.99], [-5.46, 5.11, 39.99], [-5.63, 6.84, 39.13], [-5.46, -3.2, 39.11], [-4.04, 2.96, 37.2], [-5.95, 3.62, 37.22], [-6.26, 5.4, 36.61], [-5.93, -4.69, 36.44], [-5.27, 0.06, 53.39], [-6.97, 0.65, 53.63], [-7.13, 2.37, 52.87], [-9.03, 3.03, 52.81], [-4.61, 1.5, 50.9], [-6.49, 2.15, 50.95], [-6.63, 3.86, 50.05], [-8.54, 4.52, 50.04], [-5.1, 0.01, 48.22], [-7.0, 0.66, 48.22], [-7.16, 2.38, 47.3], [-9.06, 3.04, 47.3], [-4.59, 1.49, 45.48], [-6.49, 2.15, 45.48], [-6.65, 3.86, 44.56], [-8.54, 4.52, 44.56], [-5.1, 0.01, 42.74], [-7.0, 0.66, 42.74], [-7.16, 2.38, 41.82], [-9.06, 3.04, 41.82], [-4.57, 1.49, 39.99], [-6.48, 2.15, 39.99], [-6.67, 3.86, 39.11], [-8.55, 4.52, 39.09], [-5.08, 0.01, 37.22], [-6.98, 0.65, 37.26], [-7.28, 2.4, 36.54], [-9.01, 3.02, 36.4]], "largest_force_eV_per_A": 0.04}, "notes_on_the_results": {"warnings": ["The slab of Sb₂TeSe₂ carries a field, by which its levels are put 0.76 eV lower at the interface than in its middle. The values are less sure for that.", "In the slab of Sb₂TeSe₂, the elements' potentials have shifted from the bulk's by amounts that differ by 0.33 eV, and their mean places its edges.", "Spin–orbit coupling may close or invert Sb₂TeSe₂'s gap, so its edges may be out by a few tenths of an eV.", "The comparison with measurements had no search of the whole zone, and took every spin–orbit shift from r²SCAN, so it doesn't test how the edges of Sb₂TeSe₂ are found here."], "why_null": "Values of bare_ionisation_energy_eV and bare_electron_affinity_eV that aren't known to be sound are left out."}, "run_times": ["structure search with the learned potential PET-MAD and D3 (273 atoms): 533 s on 16 vCPUs (AMD EPYC).", "r²SCAN+rVV10 potentials and edges of a bulk crystal in our DFT code, 2 runs (4 to 5 atoms): 6 s each on 16 vCPUs (AMD EPYC, Intel Xeon).", "HSE06 band edges of a bulk crystal in our DFT code, 2 runs (4 to 5 atoms): 9 to 21 s each on 16 vCPUs (Intel Xeon).", "r²SCAN+rVV10 relaxation of a slab in our DFT code, 3 runs (105 to 273 atoms): 149 to 1,290 s each on 16 vCPUs (AMD EPYC).", "r²SCAN+rVV10 single point of a slab in our DFT code, 3 runs (105 to 273 atoms): 70 to 458 s each on 16 vCPUs (AMD EPYC, Intel Xeon).", "HSE06 band edges of Sb₂TeSe₂, at listed points and over the zone, in our DFT code (5 atoms): 22 s on 16 vCPUs (Intel Xeon).", "HSE06 band edges of Sb₂TeSe₂ over the zone, without and with spin–orbit coupling, each started from r²SCAN, in our DFT code (5 atoms): 251 s on 16 vCPUs (Intel Xeon).", "HSE06 band edges of GaN, at listed points and over the zone, in our DFT code (4 atoms): 8 s on 16 vCPUs (AMD EPYC)."]}